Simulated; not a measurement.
{"series": "Ideal strengths of Cr3Si-type Mo3Al", "what_changes": "the load", "about": "These values are gathered from the members' own records, and the series may have further members that aren't given here. A pair of members is compared in the methods that have both. The methods disagree on it if two put it in opposite orders, each by more than any stated margin, and it's otherwise too close to tell if one is within that margin. Signs are counted likewise. A percentage is null where the mean size is within the margin. Agreement between methods doesn't show that they're right.", "quantities": [{"quantity": "the peak stress, in GPa", "methods_and_checks": [{"for": ["tension along [1 0 0]", "tension along [1 1 0]", "tension along [1 1 1]"], "about": "The ideal strength is the first peak of the true stress against the engineering strain, along a path that keeps the cell's periodicity and the symmetry that the load leaves. It is an upper bound for a crystal with no defects, and real ones usually fail far below it. Each functional followed its own path in VASP 6.6.1 (a patched build). On the cases calculated so far, the main method missed its check against published measurements, most of them taken from abstracts or at second hand: the limit in tension should be at least the strength of the best whiskers, nanowires and sheets, and was 2.4 times that at the median of 31 axes. But it was over 10% below in 5, mostly fcc metals along [1 1 0], whose measurements are themselves doubtful. Over all, the order was right in 84% of the pairs whose measurements differ by over 30%."}, {"for": ["shear on (0 0 1) along [0 1 0]", "shear on (0 0 1) along [1 1 0]", "shear on (0 1 1) along [1 0 0]"], "about": "The ideal strength is the first peak of the true stress against the engineering strain, along a path that keeps the cell's periodicity and the symmetry that the load leaves. It is an upper bound for a crystal with no defects, and real ones usually fail far below it. Each functional followed its own path in VASP 6.6.1 (a patched build). On the cases calculated so far, the main method missed its check against published measurements, most of them taken from abstracts or at second hand: a crystal's lowest limit in shear differed from the stress at an indenter's first pop-in by 38% (1.9 GPa) at the median of 22 crystals, and was the higher in 12, and the order was right in 83% of the pairs whose measurements differ by over 30%."}], "members": [{"member": "tension along [1 0 0]", "note": "In r²SCAN the path becomes unstable at about 18.5% strain and 38.8 GPa, which is 95% of its highest stress, by a soft phonon at q = (0.5, 0, 0.5). Beyond that the crystal would leave this path. It may fail there, or turn into a less symmetric form that carries more, which wasn't followed.", "r2SCAN": 41.0, "PBEsol": 41.6, "RPBE": 36.6}, {"member": "tension along [1 1 0]", "r2SCAN": 31.7, "PBEsol": 31.5, "RPBE": 28.0}, {"member": "tension along [1 1 1]", "r2SCAN": 34.0, "PBEsol": 33.8, "RPBE": 30.2}, {"member": "shear on (0 0 1) along [0 1 0]", "r2SCAN": 24.1, "PBEsol": 23.8, "RPBE": 21.4}, {"member": "shear on (0 0 1) along [1 1 0]", "r2SCAN": 22.7, "PBEsol": 22.6, "RPBE": 20.3}, {"member": "shear on (0 1 1) along [1 0 0]", "r2SCAN": 24.6, "PBEsol": 24.4, "RPBE": 21.9}], "agreement": {"margin": 0.2, "all methods": {"on_each_member's_sign": {"agree": 6, "disagree": 0}, "on_each_pair's_order": {"agree": 15, "disagree": 0}}, "PBEsol against r2SCAN": {"on_each_member's_sign": {"agree": 6, "disagree": 0}, "on_each_pair's_order": {"agree": 15, "disagree": 0}, "mean_difference": -0.0667, "mean_absolute_difference_as_percent_of_the_mean_size": 0.9, "mean_absolute_difference_in_changes_between_members_as_percent_of_their_mean_size": 3.7}, "RPBE against r2SCAN": {"on_each_member's_sign": {"agree": 6, "disagree": 0}, "on_each_pair's_order": {"agree": 15, "disagree": 0}, "mean_difference": -3.28, "mean_absolute_difference_as_percent_of_the_mean_size": 11.1, "mean_absolute_difference_in_changes_between_members_as_percent_of_their_mean_size": 11.1}}}, {"quantity": "the strain at the peak, in per cent", "methods_and_checks": [{"for": ["tension along [1 0 0]", "tension along [1 1 0]", "tension along [1 1 1]"], "about": "The ideal strength is the first peak of the true stress against the engineering strain, along a path that keeps the cell's periodicity and the symmetry that the load leaves. It is an upper bound for a crystal with no defects, and real ones usually fail far below it. Each functional followed its own path in VASP 6.6.1 (a patched build). On the cases calculated so far, the main method missed its check against published measurements, most of them taken from abstracts or at second hand: the limit in tension should be at least the strength of the best whiskers, nanowires and sheets, and was 2.4 times that at the median of 31 axes. But it was over 10% below in 5, mostly fcc metals along [1 1 0], whose measurements are themselves doubtful. Over all, the order was right in 84% of the pairs whose measurements differ by over 30%."}, {"for": ["shear on (0 0 1) along [0 1 0]", "shear on (0 0 1) along [1 1 0]", "shear on (0 1 1) along [1 0 0]"], "about": "The ideal strength is the first peak of the true stress against the engineering strain, along a path that keeps the cell's periodicity and the symmetry that the load leaves. It is an upper bound for a crystal with no defects, and real ones usually fail far below it. Each functional followed its own path in VASP 6.6.1 (a patched build). On the cases calculated so far, the main method missed its check against published measurements, most of them taken from abstracts or at second hand: a crystal's lowest limit in shear differed from the stress at an indenter's first pop-in by 38% (1.9 GPa) at the median of 22 crystals, and was the higher in 12, and the order was right in 83% of the pairs whose measurements differ by over 30%."}], "members": [{"member": "tension along [1 0 0]", "note": "In r²SCAN the path becomes unstable at about 18.5% strain and 38.8 GPa, which is 95% of its highest stress, by a soft phonon at q = (0.5, 0, 0.5). Beyond that the crystal would leave this path. It may fail there, or turn into a less symmetric form that carries more, which wasn't followed.", "r2SCAN": 27.5, "PBEsol": 27.5, "RPBE": 27.5}, {"member": "tension along [1 1 0]", "r2SCAN": 22.5, "PBEsol": 22.5, "RPBE": 22.5}, {"member": "tension along [1 1 1]", "r2SCAN": 22.5, "PBEsol": 21.3, "RPBE": 21.3}, {"member": "shear on (0 0 1) along [0 1 0]", "r2SCAN": 31.5, "PBEsol": 31.5, "RPBE": 31.5}, {"member": "shear on (0 0 1) along [1 1 0]", "r2SCAN": 31.5, "PBEsol": 31.5, "RPBE": 31.5}, {"member": "shear on (0 1 1) along [1 0 0]", "r2SCAN": 31.5, "PBEsol": 31.5, "RPBE": 31.5}], "agreement": {"margin": 2.0, "all methods": {"on_each_member's_sign": {"agree": 6, "disagree": 0}, "on_each_pair's_order": {"agree": 11, "disagree": 0, "too_close_to_tell": 4}}, "PBEsol against r2SCAN": {"on_each_member's_sign": {"agree": 6, "disagree": 0}, "on_each_pair's_order": {"agree": 11, "disagree": 0, "too_close_to_tell": 4}, "mean_difference": -0.2, "mean_absolute_difference_as_percent_of_the_mean_size": 0.7, "mean_absolute_difference_in_changes_between_members_as_percent_of_their_mean_size": 7.9}, "RPBE against r2SCAN": {"on_each_member's_sign": {"agree": 6, "disagree": 0}, "on_each_pair's_order": {"agree": 11, "disagree": 0, "too_close_to_tell": 4}, "mean_difference": -0.2, "mean_absolute_difference_as_percent_of_the_mean_size": 0.7, "mean_absolute_difference_in_changes_between_members_as_percent_of_their_mean_size": 7.9}}}]}